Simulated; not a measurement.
{"material": "P4₂/nmc HfO₂(101) on F-43m CdTe(110)", "family": "junctions of semiconductors and insulators", "design": {"substrate": "CdTe", "film": "HfO2 P4_2/nmc", "fit": 1}, "method": "One abrupt interface between two stoichiometric slabs in vacuum, at 0 K, with the film strained to the substrate. Each crystal was relaxed beforehand in r²SCAN+rVV10 in VASP. The learned potential PET-MAD ranked its faces and endings, and with D3 chose the arrangement, and but for a ferromagnet set the film's thinning and inner displacements and each slab's far face, which DFT holds as they are. r²SCAN+rVV10 in our DFT code (PAW, 480 eV, dipole correction) relaxed up to 6 Å on each side of the interface, and the same atoms of each slab alone, for up to three pairs of endings. The values are those of the pair with the highest work of separation less what its two cuts cost in the potential. Band edges are those of the unstrained bulk crystals in HSE06, plus any spin–orbit shift from r²SCAN in VASP, lined up by the atoms' potentials in each slab's middle, and followed to the interface along any field there.", "check_against_measurements": {"summary": "The valence offsets were compared with published measurements on 103 pairs, whatever face was measured, and the conduction offsets on 40, many of them derived from measured gaps. They were 0.91 and 0.93 eV off (root mean square). Half of the valence offsets were within 0.38 eV, but 19 missed by over 1 eV, and the worst by 3.9 eV. Sorted afterwards, those with a face that is said to be made neutral by a partly filled plane, or with a warning of a field, did no better than predicting no change, and those with a gap of over 6 eV were about 1.2 eV off. The work and the dipole are unchecked. About a fifth of the library was added after this comparison: most of its magnets, ordered alloys and semimetals, every crystal of over 24 atoms, and those with Pr, Nd or a noble gas.", "properties": {"valence offset": {"bar": "missed, with a mean error in a change of 0.92 eV, against a bar of 0.35 and 1.76 for predicting no change", "least_change_taken_as_resolved": "0.95 eV"}, "conduction offset": {"bar": "missed, with a mean error in a change of 0.70 eV, against a bar of 0.35 and 1.42 for predicting no change", "least_change_taken_as_resolved": "0.95 eV"}}}, "known_limit": "Our DFT code often warns that a k-mesh, which is shifted off Γ, lacks the crystal's symmetry. For 107 bulk crystals with that warning, the HSE06 gaps were within 0.1 eV of VASP's. Its effect on the slabs is untested.", "warnings": ["Nothing tests whether the two crystals would react, or whether this interface could be grown. Other faces, endings or oxygen contents can give very different values."], "substrate": {"formula": "CdTe", "space_group": "F-43m", "lattice_lengths_A": [6.527, 6.527, 6.527], "face": "(110)", "cells_in_the_ending": 1, "outer_planes_before_relaxing": "CdTe, CdTe at 2.3 Å", "hse06_gap_eV": 1.29, "spin_orbit_coupling_included": true, "bare_ionisation_energy_eV": 5.45, "bare_electron_affinity_eV": 4.16}, "film": {"formula": "HfO2", "space_group": "P4_2/nmc", "lattice_lengths_A": [3.564, 3.564, 5.152], "face": "(101)", "cells_in_the_ending": 1, "outer_planes_before_relaxing": "O₂, Hf₂ at 0.9 Å, O₂ at 1.6 Å, O₂ at 3.1 Å", "hse06_gap_eV": 6.3, "spin_orbit_coupling_included": true, "bare_ionisation_energy_eV": 8.54, "bare_electron_affinity_eV": 2.23}, "fit": "4 cells of HfO₂(101) on 3 of CdTe(110), with [10-1] along [001], in 90.4 Å² and 228 atoms; the film is strained by +4.2% and −2.9% in the plane and −0.4% along its normal", "values": {"valence_offset_eV": -3.26, "conduction_offset_eV": 1.75, "work_of_separation_J_per_m2": 0.46, "shortest_distance_across_A": 2.32, "interface_dipole_eV": -0.18, "alignment": "straddling (type I), with the lower conduction edge in CdTe and the higher valence edge in CdTe"}, "standard_errors": {}, "definitions": {"valence_offset_eV": "The film's valence edge less the substrate's.", "conduction_offset_eV": "The film's conduction edge less the substrate's.", "work_of_separation_J_per_m2": "The energy to part the interface into two relaxed slabs, with the film still strained.", "shortest_distance_across_A": "The shortest distance between an atom of the substrate and one of the film.", "interface_dipole_eV": "How far joining raises the film's levels against the substrate's, from where a common vacuum level puts them."}, "search": ["the learned potential PET-MAD, with D3's dispersion, relaxed 32 placings, and has a work of separation of 0.49 J/m² for this one", "CdTe ends, before relaxing and in one cell of its face, in CdTe, CdTe at 2.3 Å", "HfO₂ ends, before relaxing and in one cell of its face, in O₂, Hf₂ at 0.9 Å, O₂ at 1.6 Å, O₂ at 3.1 Å"], "other_endings": [], "bonding": "shortest distance across 2.32 Å (O–Cd, the film's atom first); contacts within 1.17 times their covalent radii and 0.7 Å of both atoms' shortest: O–Cd 2.2 per nm² at 2.32 Å, Hf–Te 2.2 per nm² at 3.14 Å", "structure": {"cell_A": [[0.0, 6.527, 0.0], [-13.846, 0.0, 0.0], [0.0, 0.0, 56.0]], "symbols": "Cd Te Cd Te Cd Te Cd Te Cd Te Cd Te Cd Te Cd Te Cd Te Cd Te Cd Te Cd Te Cd Te Cd Te Cd Te Cd Te Cd Te Cd Te Cd Te Cd Te Cd Te Cd Te Cd Te Cd Te Cd Te Cd Te Cd Te Cd Te Cd Te Cd Te O O Hf Hf O O O O Hf Hf O O O O Hf Hf O O O O Hf Hf O O O O Hf Hf O O O O Hf Hf O O O O Hf Hf O O O O Hf Hf O O O O Hf Hf O O O O Hf Hf O O O O Hf Hf O O O O Hf Hf O O O O Hf Hf O O O O Hf Hf O O O O Hf Hf O O O O Hf Hf O O O O Hf Hf O O O O Hf Hf O O O O Hf Hf O O O O Hf Hf O O O O Hf Hf O O O O Hf Hf O O O O Hf Hf O O O O Hf Hf O O O O Hf Hf O O O O Hf Hf O O O O Hf Hf O O O O Hf Hf O O", "substrate_atoms": 60, "positions_from_the_learned_potential_A": [[-6.93, 3.73, 7.65], [-9.23, 5.04, 6.84], [-9.23, 6.46, 9.26], [-6.93, 1.58, 9.39], [-6.92, 3.26, 11.65], [-9.23, 4.9, 11.65], [-9.23, 6.53, 13.96], [-6.92, 1.63, 13.96], [-6.92, 3.26, 16.27], [-9.23, 4.9, 16.27], [-9.23, 0.0, 18.58], [-6.92, 1.63, 18.58], [-6.92, 3.26, 20.88], [-9.23, 4.9, 20.88], [-9.23, 0.0, 23.19], [-6.92, 1.63, 23.19], [-6.83, 3.22, 25.57], [-9.24, 4.71, 25.35], [-9.23, 0.22, 27.19], [-6.96, 1.61, 27.83], [-2.31, 3.73, 7.65], [-4.62, 5.04, 6.84], [-4.62, 6.46, 9.26], [-2.31, 1.58, 9.39], [-2.31, 3.26, 11.65], [-4.62, 4.9, 11.65], [-4.62, 6.53, 13.96], [-2.31, 1.63, 13.96], [-2.31, 3.26, 16.27], [-4.62, 4.9, 16.27], [-4.62, 0.0, 18.58], [-2.31, 1.63, 18.58], [-2.31, 3.26, 20.88], [-4.62, 4.9, 20.88], [-4.62, 0.0, 23.19], [-2.31, 1.63, 23.19], [-2.32, 3.32, 25.45], [-4.62, 4.93, 25.52], [-4.52, 0.13, 27.72], [-2.3, 1.79, 27.73], [-11.54, 3.73, 7.65], [-0.0, 5.04, 6.84], [-0.0, 6.46, 9.26], [-11.54, 1.58, 9.39], [-11.54, 3.26, 11.65], [0.0, 4.9, 11.65], [-13.85, 6.53, 13.96], [-11.54, 1.63, 13.96], [-11.54, 3.26, 16.27], [-13.85, 4.9, 16.27], [0.0, 0.0, 18.58], [-11.54, 1.63, 18.58], [-11.54, 3.26, 20.88], [0.0, 4.9, 20.88], [0.0, 0.0, 23.19], [-11.54, 1.63, 23.19], [-11.64, 3.21, 25.58], [-0.0, 4.93, 25.51], [-0.09, 0.11, 27.72], [-11.51, 1.6, 27.83], [-7.51, 4.32, 49.16], [-5.78, 1.6, 49.13], [-5.78, 5.36, 48.23], [-7.51, 2.35, 48.41], [-7.51, 6.46, 47.79], [-5.78, 3.57, 47.37], [-7.51, 2.03, 46.32], [-5.78, 5.75, 46.07], [-5.78, 3.24, 45.35], [-7.51, 0.15, 45.51], [-7.51, 4.18, 44.84], [-5.78, 1.35, 44.54], [-7.52, 6.32, 43.42], [-5.78, 3.54, 43.1], [-5.78, 1.08, 42.48], [-7.51, 4.45, 42.56], [-7.51, 2.0, 41.94], [-5.78, 5.74, 41.62], [-7.52, 4.21, 40.5], [-5.78, 1.43, 40.18], [-5.78, 5.5, 39.56], [-7.51, 2.34, 39.64], [-7.51, 6.41, 39.02], [-5.78, 3.63, 38.7], [-7.52, 2.09, 37.58], [-5.78, 5.84, 37.26], [-5.78, 3.38, 36.64], [-7.51, 0.23, 36.72], [-7.51, 4.3, 36.1], [-5.78, 1.52, 35.78], [-7.53, 6.5, 34.67], [-5.79, 3.61, 34.31], [-5.79, 1.2, 33.7], [-7.52, 4.62, 33.84], [-7.52, 1.97, 32.99], [-5.82, 5.82, 32.93], [-7.48, 4.21, 31.84], [-5.73, 1.26, 31.25], [-5.81, 5.48, 30.85], [-7.51, 2.43, 30.84], [-7.52, 6.02, 29.99], [-5.7, 3.54, 30.09], [-10.97, 4.32, 49.16], [-9.24, 1.6, 49.13], [-9.25, 5.36, 48.23], [-10.98, 2.35, 48.41], [-10.97, 6.46, 47.79], [-9.24, 3.57, 47.37], [-10.97, 2.03, 46.32], [-9.25, 5.75, 46.07], [-9.25, 3.24, 45.35], [-10.98, 0.15, 45.51], [-10.98, 4.18, 44.84], [-9.24, 1.35, 44.54], [-10.98, 6.32, 43.42], [-9.24, 3.54, 43.1], [-9.24, 1.08, 42.48], [-10.98, 4.45, 42.56], [-10.98, 2.0, 41.94], [-9.25, 5.74, 41.62], [-10.98, 4.21, 40.5], [-9.24, 1.43, 40.18], [-9.24, 5.5, 39.56], [-10.98, 2.34, 39.64], [-10.98, 6.41, 39.02], [-9.25, 3.63, 38.7], [-10.98, 2.09, 37.58], [-9.24, 5.84, 37.26], [-9.24, 3.38, 36.64], [-10.98, 0.23, 36.72], [-10.98, 4.3, 36.1], [-9.25, 1.52, 35.78], [-10.96, 6.5, 34.67], [-9.25, 3.58, 34.3], [-9.25, 1.18, 33.7], [-10.97, 4.62, 33.84], [-10.98, 1.97, 32.99], [-9.24, 5.8, 32.91], [-11.01, 4.22, 31.84], [-9.25, 1.26, 31.21], [-9.24, 5.44, 30.84], [-10.98, 2.43, 30.83], [-10.96, 6.02, 29.98], [-9.24, 3.51, 30.06], [-0.59, 4.32, 49.16], [-12.7, 1.6, 49.13], [-12.71, 5.36, 48.23], [-0.59, 2.35, 48.41], [-0.59, 6.46, 47.79], [-12.7, 3.57, 47.37], [-0.59, 2.03, 46.32], [-12.71, 5.75, 46.07], [-12.71, 3.24, 45.35], [-0.59, 0.15, 45.51], [-0.59, 4.18, 44.84], [-12.71, 1.35, 44.54], [-0.59, 6.32, 43.42], [-12.71, 3.54, 43.1], [-12.71, 1.08, 42.48], [-0.59, 4.45, 42.56], [-0.59, 2.0, 41.94], [-12.71, 5.74, 41.62], [-0.59, 4.21, 40.5], [-12.71, 1.43, 40.18], [-12.71, 5.5, 39.56], [-0.59, 2.34, 39.64], [-0.59, 6.41, 39.02], [-12.71, 3.63, 38.7], [-0.59, 2.09, 37.58], [-12.71, 5.84, 37.26], [-12.71, 3.38, 36.64], [-0.59, 0.23, 36.72], [-0.59, 4.3, 36.1], [-12.71, 1.52, 35.78], [-0.59, 6.51, 34.66], [-12.7, 3.61, 34.31], [-12.7, 1.2, 33.7], [-0.59, 4.63, 33.87], [-0.6, 2.08, 33.05], [-12.67, 5.83, 32.93], [-0.58, 4.35, 31.86], [-12.76, 1.26, 31.24], [-12.68, 5.48, 30.85], [-0.6, 2.55, 30.94], [-0.57, 6.01, 29.85], [-12.78, 3.54, 30.08], [-4.05, 4.32, 49.16], [-2.32, 1.6, 49.13], [-2.32, 5.36, 48.23], [-4.05, 2.35, 48.41], [-4.05, 6.46, 47.79], [-2.32, 3.57, 47.37], [-4.05, 2.03, 46.32], [-2.32, 5.75, 46.07], [-2.32, 3.24, 45.35], [-4.05, 0.15, 45.51], [-4.05, 4.18, 44.84], [-2.32, 1.35, 44.54], [-4.05, 6.32, 43.42], [-2.32, 3.54, 43.1], [-2.32, 1.08, 42.48], [-4.05, 4.45, 42.56], [-4.05, 2.0, 41.94], [-2.32, 5.74, 41.62], [-4.05, 4.21, 40.5], [-2.32, 1.43, 40.18], [-2.32, 5.5, 39.56], [-4.05, 2.34, 39.64], [-4.05, 6.41, 39.02], [-2.32, 3.63, 38.7], [-4.05, 2.09, 37.58], [-2.32, 5.84, 37.26], [-2.32, 3.38, 36.64], [-4.05, 0.23, 36.72], [-4.05, 4.3, 36.1], [-2.32, 1.52, 35.78], [-4.05, 6.51, 34.66], [-2.32, 3.64, 34.33], [-2.32, 1.2, 33.7], [-4.06, 4.63, 33.87], [-4.04, 2.08, 33.05], [-2.32, 5.84, 32.92], [-4.06, 4.35, 31.86], [-2.32, 1.26, 31.26], [-2.32, 5.56, 30.83], [-4.05, 2.55, 30.94], [-4.08, 6.01, 29.85], [-2.32, 3.6, 30.2]], "relaxed_positions_A": [[-6.93, 3.73, 7.65], [-9.23, 5.04, 6.84], [-9.23, 6.46, 9.26], [-6.93, 1.58, 9.39], [-6.92, 3.26, 11.65], [-9.23, 4.9, 11.65], [-9.23, 6.53, 13.96], [-6.92, 1.63, 13.96], [-6.92, 3.26, 16.27], [-9.23, 4.9, 16.27], [-9.23, 0.0, 18.58], [-6.92, 1.63, 18.58], [-6.92, 3.26, 20.88], [-9.23, 4.9, 20.88], [-9.23, 0.0, 23.19], [-6.92, 1.63, 23.19], [-6.84, 3.23, 25.54], [-9.23, 4.73, 25.37], [-9.23, 0.23, 27.21], [-6.96, 1.64, 27.84], [-2.31, 3.73, 7.65], [-4.62, 5.04, 6.84], [-4.62, 6.46, 9.26], [-2.31, 1.58, 9.39], [-2.31, 3.26, 11.65], [-4.62, 4.9, 11.65], [-4.62, 6.53, 13.96], [-2.31, 1.63, 13.96], [-2.31, 3.26, 16.27], [-4.62, 4.9, 16.27], [-4.62, 0.0, 18.58], [-2.31, 1.63, 18.58], [-2.31, 3.26, 20.88], [-4.62, 4.9, 20.88], [-4.62, 0.0, 23.19], [-2.31, 1.63, 23.19], [-2.31, 3.32, 25.43], [-4.62, 4.93, 25.52], [-4.54, 0.16, 27.7], [-2.3, 1.81, 27.76], [-11.54, 3.73, 7.65], [-0.0, 5.04, 6.84], [-0.0, 6.46, 9.26], [-11.54, 1.58, 9.39], [-11.54, 3.26, 11.65], [0.0, 4.9, 11.65], [-13.85, 6.53, 13.96], [-11.54, 1.63, 13.96], [-11.54, 3.26, 16.27], [-13.85, 4.9, 16.27], [0.0, 0.0, 18.58], [-11.54, 1.63, 18.58], [-11.54, 3.26, 20.88], [0.0, 4.9, 20.88], [0.0, 0.0, 23.19], [-11.54, 1.63, 23.19], [-11.62, 3.22, 25.54], [0.0, 4.92, 25.52], [-0.08, 0.15, 27.69], [-11.5, 1.64, 27.84], [-7.51, 4.31, 49.16], [-5.78, 1.6, 49.13], [-5.78, 5.36, 48.23], [-7.51, 2.35, 48.41], [-7.51, 6.46, 47.79], [-5.78, 3.57, 47.37], [-7.51, 2.02, 46.32], [-5.78, 5.75, 46.07], [-5.78, 3.23, 45.35], [-7.51, 0.15, 45.51], [-7.51, 4.17, 44.84], [-5.78, 1.35, 44.54], [-7.51, 6.31, 43.41], [-5.78, 3.53, 43.1], [-5.78, 1.08, 42.48], [-7.51, 4.45, 42.55], [-7.51, 1.99, 41.94], [-5.78, 5.74, 41.62], [-7.51, 4.2, 40.49], [-5.78, 1.42, 40.18], [-5.78, 5.49, 39.56], [-7.51, 2.34, 39.63], [-7.51, 6.41, 39.02], [-5.78, 3.63, 38.7], [-7.51, 2.09, 37.57], [-5.78, 5.84, 37.26], [-5.78, 3.38, 36.64], [-7.51, 0.22, 36.71], [-7.51, 4.29, 36.1], [-5.78, 1.51, 35.78], [-7.53, 6.48, 34.67], [-5.79, 3.62, 34.34], [-5.79, 1.18, 33.68], [-7.52, 4.59, 33.84], [-7.51, 2.0, 33.04], [-5.82, 5.81, 32.93], [-7.48, 4.2, 31.83], [-5.73, 1.26, 31.3], [-5.81, 5.48, 30.85], [-7.51, 2.42, 30.83], [-7.53, 6.05, 30.03], [-5.7, 3.54, 30.1], [-10.97, 4.31, 49.16], [-9.24, 1.6, 49.13], [-9.24, 5.36, 48.23], [-10.97, 2.35, 48.41], [-10.97, 6.46, 47.79], [-9.24, 3.57, 47.37], [-10.97, 2.02, 46.32], [-9.24, 5.75, 46.07], [-9.24, 3.23, 45.35], [-10.98, 0.15, 45.51], [-10.98, 4.17, 44.84], [-9.24, 1.35, 44.54], [-10.98, 6.31, 43.41], [-9.24, 3.53, 43.1], [-9.24, 1.08, 42.48], [-10.97, 4.45, 42.55], [-10.97, 1.99, 41.94], [-9.25, 5.74, 41.62], [-10.98, 4.2, 40.49], [-9.24, 1.42, 40.18], [-9.24, 5.49, 39.56], [-10.97, 2.34, 39.63], [-10.97, 6.41, 39.02], [-9.25, 3.63, 38.7], [-10.98, 2.09, 37.57], [-9.24, 5.84, 37.26], [-9.24, 3.38, 36.64], [-10.97, 0.22, 36.71], [-10.97, 4.29, 36.1], [-9.25, 1.51, 35.78], [-10.96, 6.48, 34.67], [-9.24, 3.59, 34.32], [-9.24, 1.16, 33.68], [-10.97, 4.59, 33.84], [-10.98, 1.99, 33.04], [-9.24, 5.78, 32.91], [-11.01, 4.2, 31.83], [-9.24, 1.27, 31.29], [-9.24, 5.42, 30.85], [-10.98, 2.41, 30.83], [-10.96, 6.05, 30.03], [-9.24, 3.49, 30.07], [-0.59, 4.31, 49.16], [-12.7, 1.6, 49.13], [-12.71, 5.36, 48.23], [-0.59, 2.35, 48.41], [-0.59, 6.46, 47.79], [-12.7, 3.57, 47.37], [-0.59, 2.02, 46.32], [-12.71, 5.75, 46.07], [-12.71, 3.23, 45.35], [-0.59, 0.15, 45.51], [-0.59, 4.17, 44.84], [-12.71, 1.35, 44.54], [-0.59, 6.31, 43.41], [-12.71, 3.53, 43.1], [-12.71, 1.08, 42.48], [-0.59, 4.45, 42.55], [-0.59, 1.99, 41.94], [-12.71, 5.74, 41.62], [-0.59, 4.2, 40.49], [-12.71, 1.42, 40.18], [-12.71, 5.49, 39.56], [-0.59, 2.34, 39.63], [-0.59, 6.41, 39.02], [-12.71, 3.63, 38.7], [-0.59, 2.09, 37.57], [-12.71, 5.84, 37.26], [-12.71, 3.38, 36.64], [-0.59, 0.22, 36.71], [-0.59, 4.29, 36.1], [-12.71, 1.51, 35.78], [-0.59, 6.5, 34.66], [-12.7, 3.61, 34.34], [-12.7, 1.18, 33.68], [-0.59, 4.61, 33.86], [-0.6, 2.09, 33.06], [-12.67, 5.81, 32.93], [-0.57, 4.34, 31.86], [-12.76, 1.26, 31.29], [-12.68, 5.48, 30.85], [-0.6, 2.55, 30.93], [-0.56, 6.03, 29.87], [-12.79, 3.53, 30.09], [-4.05, 4.31, 49.16], [-2.32, 1.6, 49.13], [-2.32, 5.36, 48.23], [-4.05, 2.35, 48.41], [-4.05, 6.46, 47.79], [-2.32, 3.57, 47.37], [-4.05, 2.02, 46.32], [-2.32, 5.75, 46.07], [-2.32, 3.23, 45.35], [-4.05, 0.15, 45.51], [-4.05, 4.17, 44.84], [-2.32, 1.35, 44.54], [-4.05, 6.31, 43.41], [-2.32, 3.53, 43.1], [-2.32, 1.08, 42.48], [-4.05, 4.45, 42.55], [-4.05, 1.99, 41.94], [-2.32, 5.74, 41.62], [-4.05, 4.2, 40.49], [-2.32, 1.42, 40.18], [-2.32, 5.49, 39.56], [-4.05, 2.34, 39.63], [-4.05, 6.41, 39.02], [-2.32, 3.63, 38.7], [-4.05, 2.09, 37.57], [-2.32, 5.84, 37.26], [-2.32, 3.38, 36.64], [-4.05, 0.22, 36.71], [-4.05, 4.29, 36.1], [-2.32, 1.51, 35.78], [-4.05, 6.5, 34.66], [-2.32, 3.65, 34.35], [-2.32, 1.18, 33.69], [-4.06, 4.61, 33.86], [-4.04, 2.09, 33.06], [-2.32, 5.83, 32.92], [-4.08, 4.34, 31.86], [-2.32, 1.26, 31.29], [-2.32, 5.57, 30.82], [-4.05, 2.55, 30.93], [-4.08, 6.03, 29.87], [-2.32, 3.6, 30.22]], "largest_force_eV_per_A": 0.067}, "run_times": ["structure search with the learned potential PET-MAD and D3 (228 atoms): 637 s on 16 vCPUs (AMD EPYC).", "r²SCAN+rVV10 potentials and edges of a bulk crystal in our DFT code, 2 runs (2 to 6 atoms): 4 s each on 16 vCPUs (AMD EPYC).", "HSE06 band edges of a bulk crystal in our DFT code, 2 runs (2 to 6 atoms): 7 to 9 s each on 16 vCPUs (AMD EPYC).", "r²SCAN+rVV10 relaxation of a slab in our DFT code, 3 runs (60 to 228 atoms): 41 to 2,853 s each on 16 vCPUs (AMD EPYC, Intel Xeon).", "r²SCAN+rVV10 single point of a slab in our DFT code, 3 runs (60 to 228 atoms): 118 to 570 s each on 16 vCPUs (AMD EPYC, Intel Xeon)."]}